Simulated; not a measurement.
{"formula": "La2AgAl7", "space_group": "P4mm", "property": "orbital make-up of the electronic states", "method": {"name": "r²SCAN, with Löwdin's projections of the states", "program": "our DFT code", "known_error": "In our tests on 61 crystals, our DFT code and VASP agreed within 0.05 eV on a centre and 1 point on a share nine times in ten, but another choice of orbitals often changes a share by 10 to 60% of itself, and typically moves a centre by 0.1 eV, or by 0.3 for an early metal's d and 0.7 for a metal's p."}, "notes": ["Our DFT code projects the states on free atoms' orbitals, made orthogonal by Löwdin's method, and our own script averages over energy, so counts and shares are approximate.", "A shell's centre is the mean energy of the middle 80% of its filled states, over all its element's atoms, and its marks are the means around their 10% and 90% points. Its count includes its share of the bonds, so a formally empty shell has one too.", "Energies are from the Fermi level, and states are counted down to −12 eV, or −17 for La 5d and Al 3p. A shell may have gaps between its marks, so its centre is a mean and needn't be a level. Weight in a distant band can pull a mark far out, and the centre too.", "Densities of states are of both spins, and are converged to about 5%, except beside narrow peaks and in dips. Those at the Fermi level are averaged over about 0.1 eV, so beside a steep edge they take in its tail.", "The rest of the states lies in shells that aren't named, such as most elements' outer s, or in no orbital, as between the atoms. Most metals' empty p shells aren't projected on, so their neighbours' counts and shares take in part of that weight.", "The d shell of La is wide enough to take in part of the neighbours' states, so its weight in the filled states and at the Fermi level can be too high.", "The f shell of La is empty in the free atom, so its count is mixed in from other states, and its weight in the filled states and at the Fermi level depends much on the projection."], "structure": {"cell": {"a": 4.36, "c": 11.12}, "sites": [["La", "1a", 0, 0, 0], ["La", "1b", 0.5, 0.5, 0.4911], ["Ag", "1a", 0, 0, 0.619], ["Al", "1a", 0, 0, 0.3905], ["Al", "1b", 0.5, 0.5, 0.1156], ["Al", "1b", 0.5, 0.5, 0.886], ["Al", "2c", 0.5, 0, 0.2506], ["Al", "2c", 0.5, 0, 0.7475]], "relaxed_in": "r²SCAN", "starting_structure": "a guess, made by putting other elements into another crystal's structure, and relaxing or resizing it with learned potentials"}, "values": {"filled_shells": {"La 5d": {"electrons_per_atom": 2.3, "centre_eV": -2.43, "lower_mark_eV": -6.3, "upper_mark_eV": -0.6}, "La 4f": {"electrons_per_atom": 0.2, "centre_eV": -1.6, "lower_mark_eV": -4.7, "upper_mark_eV": -0.2}, "Ag 4d": {"electrons_per_atom": 9.7, "centre_eV": -6.05, "lower_mark_eV": -6.7, "upper_mark_eV": -5.1}, "Al 3p": {"electrons_per_atom": 2.2, "centre_eV": -3.34, "lower_mark_eV": -7.2, "upper_mark_eV": -1.0}}, "states_at_the_fermi_level_per_eV_per_atom": 0.24, "mean_states_per_eV_per_atom_in_ranges_from_the_fermi_level": {"−1.5 to 0 eV": 0.33, "−0.3 to 0 eV": 0.24, "0 to 0.3 eV": 0.4, "0 to 1.5 eV": 0.62}, "shares_at_the_fermi_level_percent": {"Al 3p": 44, "La 5d": 29, "La 4f": 7, "Ag 4d": 1, "the rest": 19}, "states_at_the_fermi_level_per_eV_per_atom_of_its_element": {"La 5d": 0.34, "La 4f": 0.084, "Ag 4d": 0.025, "Al 3p": 0.15}}, "ground_state": {"method": "r²SCAN", "program": "our DFT code", "energy_above_hull_meV_per_atom": 0, "magnetic_order": "none"}, "notes_on_the_results": {"notes": ["Within 1.5 eV of the Fermi level the density of states, per eV and atom and averaged over about 0.1 eV, is highest (0.93) at +1.30 eV. Within 1.5 eV of the Fermi level it is lowest (0.19) at −0.05 eV."]}, "run_times": {"this_property": ["Our DFT code, r²SCAN single point with density of states (10 atoms, 256 k-points, 1,350-point k-mesh for the density of states): 17 s on 16 vCPUs (AMD EPYC)."]}}